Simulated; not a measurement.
{"material": "amorphous Mg₄₅Si₄₀Ta₁₅ oxynitride with 8% N", "family": "silicate, aluminate and oxynitride glasses", "design": {"Al": 0, "Mg": 45, "Sr": 0, "La": 0, "Y": 0, "Sc": 0, "Ta": 15, "Ti": 0, "nitrogen": 8}, "nominal_atomic_percent": {"Mg": 17.56, "Si": 15.61, "Ta": 5.85, "O": 56.1, "N": 4.88}, "method": "One small cell of this glass, which a learned potential quenched from the melt. r²SCAN in the DFT code relaxed the atoms without spin, in a cell whose volume the potential had set, and HSE06 was run on the result. A gap lies between a cell's highest filled and lowest empty levels at Γ, so tail and defect states count. The formation energy is from the elements' crystals and O₂ and N₂ molecules, with no correction. The quench is many orders of magnitude faster than any real melt's, and the glass has no hydrogen or pores, so a deposited film may be denser or lighter. This composition may crystallise, unmix or lose nitrogen when it is really melted.", "check_against_measurements": "None of these values has been checked against measurements.", "atoms_in_the_cell": {"Mg": 14, "N": 4, "O": 44, "Si": 13, "Ta": 4}, "shows_crystalline_order": false, "formation_energy_ev_per_atom": -2.771, "r2scan_gap_ev": 3.966, "hse06_gap_ev": 5.035, "relaxation": {"converged": true, "steps": 6, "energy_change_ev": -0.139, "largest_force_left_ev_per_angstrom": 0.031}, "structure_from_the_learned_potential": {"cubic_cell_side_angstrom": 10.012, "positions_angstrom": {"Mg": [[2.369, 2.352, 0.588], [7.029, 4.96, 0.974], [4.271, 8.135, 9.253], [4.356, 5.066, 9.11], [5.204, 2.616, 7.076], [0.879, 0.03, 9.951], [8.137, 4.564, 7.697], [5.722, 9.811, 7.091], [9.243, 5.645, 5.468], [4.837, 9.141, 2.237], [3.359, 2.017, 4.246], [1.757, 4.771, 3.384], [7.373, 7.916, 2.97], [8.1, 9.954, 4.831]], "N": [[4.715, 5.337, 4.868], [7.474, 2.631, 3.427], [8.066, 7.834, 8.85], [5.52, 4.65, 2.474]], "O": [[6.037, 6.052, 9.638], [1.464, 1.217, 4.205], [7.962, 4.997, 4.092], [4.136, 0.9, 7.021], [7.326, 8.977, 6.29], [8.993, 8.395, 3.997], [2.602, 8.899, 7.656], [5.838, 8.623, 0.446], [9.494, 5.608, 9.409], [0.834, 3.386, 0.112], [0.486, 7.25, 7.636], [1.257, 8.48, 5.496], [7.724, 6.916, 1.352], [5.331, 1.933, 1.976], [9.058, 1.412, 5.565], [9.721, 3.99, 6.516], [6.756, 9.957, 3.185], [5.096, 2.45, 4.973], [3.187, 6.254, 2.691], [3.068, 6.469, 9.671], [1.408, 0.832, 1.599], [6.481, 1.291, 8.122], [4.142, 3.515, 0.263], [2.394, 3.952, 5.231], [5.477, 7.425, 3.167], [8.808, 4.276, 1.647], [0.603, 6.304, 4.24], [0.143, 3.52, 3.788], [2.732, 6.422, 6.474], [3.092, 3.213, 2.59], [5.626, 7.938, 7.746], [9.451, 0.846, 8.917], [0.595, 7.981, 0.134], [1.608, 1.486, 6.817], [3.516, 0.194, 3.26], [1.389, 8.583, 2.916], [7.737, 3.557, 9.336], [4.074, 4.286, 7.329], [2.498, 0.921, 9.198], [0.981, 5.619, 1.57], [6.788, 3.78, 6.433], [7.635, 1.207, 1.075], [3.271, 8.679, 0.981], [7.859, 6.331, 6.713]], "Si": [[7.225, 7.701, 7.306], [4.73, 5.996, 3.282], [9.642, 7.215, 9.032], [6.811, 1.422, 2.47], [4.539, 3.388, 1.83], [6.875, 7.437, 0.059], [0.51, 7.898, 4.158], [0.07, 4.64, 0.617], [1.814, 7.712, 6.807], [8.668, 3.782, 3.215], [2.692, 0.619, 7.648], [3.445, 4.989, 5.998], [1.927, 0.217, 2.977]], "Ta": [[7.886, 1.693, 9.289], [6.228, 3.916, 4.665], [2.215, 7.167, 1.161], [0.489, 2.472, 5.605]]}}, "structure_relaxed_by_dft": {"cubic_cell_side_angstrom": 10.012, "positions_angstrom": {"Mg": [[2.355, 2.363, 0.582], [7.053, 4.995, 0.996], [4.285, 8.175, 9.252], [4.386, 5.058, 9.106], [5.204, 2.604, 7.09], [0.831, 0.062, 9.962], [8.154, 4.553, 7.682], [5.702, 9.803, 7.023], [9.234, 5.65, 5.445], [4.838, 9.139, 2.252], [3.381, 2.042, 4.206], [1.769, 4.752, 3.374], [7.385, 7.912, 2.982], [8.126, 9.963, 4.85]], "N": [[4.71, 5.317, 4.846], [7.47, 2.626, 3.44], [8.064, 7.867, 8.861], [5.526, 4.657, 2.445]], "O": [[6.068, 6.045, 9.639], [1.488, 1.24, 4.214], [7.962, 4.986, 4.086], [4.107, 0.896, 7.001], [7.327, 8.98, 6.281], [8.993, 8.389, 4.026], [2.606, 8.886, 7.66], [5.831, 8.619, 0.457], [9.479, 5.614, 9.436], [0.818, 3.371, 0.075], [0.485, 7.225, 7.66], [1.22, 8.481, 5.53], [7.722, 6.927, 1.364], [5.323, 1.933, 1.991], [9.062, 1.449, 5.57], [9.716, 4.002, 6.481], [6.734, 9.959, 3.217], [5.111, 2.448, 4.97], [3.199, 6.246, 2.655], [3.115, 6.476, 9.675], [1.388, 0.855, 1.609], [6.472, 1.263, 8.078], [4.151, 3.504, 0.247], [2.406, 3.956, 5.232], [5.487, 7.421, 3.158], [8.808, 4.258, 1.64], [0.626, 6.31, 4.237], [0.149, 3.512, 3.786], [2.722, 6.419, 6.479], [3.096, 3.219, 2.563], [5.625, 7.958, 7.745], [9.401, 0.851, 8.901], [0.619, 7.989, 0.131], [1.562, 1.484, 6.856], [3.529, 0.221, 3.249], [1.388, 8.62, 2.955], [7.738, 3.506, 9.292], [4.081, 4.283, 7.327], [2.497, 0.894, 9.212], [1.022, 5.57, 1.558], [6.766, 3.798, 6.446], [7.62, 1.166, 1.096], [3.276, 8.665, 1.005], [7.851, 6.34, 6.715]], "Si": [[7.226, 7.716, 7.313], [4.739, 5.994, 3.257], [9.637, 7.219, 9.055], [6.797, 1.415, 2.488], [4.545, 3.399, 1.816], [6.878, 7.443, 0.074], [0.519, 7.908, 4.167], [0.083, 4.628, 0.617], [1.8, 7.706, 6.825], [8.673, 3.772, 3.214], [2.665, 0.61, 7.651], [3.449, 4.99, 6.001], [1.935, 0.241, 2.981]], "Ta": [[7.831, 1.646, 9.301], [6.222, 3.919, 4.68], [2.245, 7.151, 1.145], [0.497, 2.489, 5.603]]}}, "run_times": ["a learned potential's quench at 7 K/ps in LAMMPS, 4 melts to a run, 4 runs (397 to 400 atoms): 2,843 to 4,220 s each on 4 vCPUs (AMD EPYC, Intel Xeon).", "a learned potential's quench of 6 small cells in LAMMPS (79 atoms): 208 s on 4 vCPUs (AMD EPYC).", "r²SCAN relaxation, 6 runs (79 to 82 atoms): 35 to 83 s each on 16 vCPUs (Intel Xeon).", "r²SCAN single point, 6 runs (79 to 82 atoms): 5 to 14 s each on 16 vCPUs (AMD EPYC, Intel Xeon).", "HSE06 single point, 6 runs (79 to 82 atoms): 20 to 41 s each on 16 vCPUs (Intel Xeon)."]}